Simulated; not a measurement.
{"series": "Competing phases: perovskite SrTiO₃ with 1 Ca for Sr and 1 M for Ti in 8 formula units, with its cations in a quasi-random order, stress-free", "what_changes": "M", "about": "These values are gathered from the members' own records, and the series may have further members that aren't given here. A pair of members is compared in the methods that have both. The methods disagree on it if two put it in opposite orders, each by more than any stated margin, and it's otherwise too close to tell if one is within that margin. Signs are counted likewise. A percentage is null where the mean size is within the margin. Agreement between methods doesn't show that they're right.", "quantities": [{"quantity": "its energy over the compounds into which it could split, in meV per formula unit", "methods_and_checks": ["DFT in VASP at 0 K, in small ordered cells, from structures that the learned potential PET-MAD proposed. Each functional has its own relaxations, but for HSE06, which is on the r²SCAN+rVV10 structures. For such cells it has no check against measurements. A doped cell is one arrangement in one shape of cell, either of which can decide the sign of a change."], "members": [{"member": "Hf", "r²SCAN+rVV10": 70.4, "PBEsol": 63.8, "LDA": 73.2, "HSE06": 66.0}, {"member": "Zr", "r²SCAN+rVV10": 76.9, "PBEsol": 67.1, "LDA": 78.1, "HSE06": 69.9}], "agreement": {"margin": 1.5, "all methods": {"on_each_member's_sign": {"agree": 2, "disagree": 0}, "on_each_pair's_order": {"agree": 1, "disagree": 0}}, "PBEsol against r²SCAN+rVV10": {"on_each_member's_sign": {"agree": 2, "disagree": 0}, "on_each_pair's_order": {"agree": 1, "disagree": 0}, "mean_difference": -8.2, "mean_absolute_difference_as_percent_of_the_mean_size": 11.1, "mean_absolute_difference_in_changes_between_members_as_percent_of_their_mean_size": 49.2}, "LDA against r²SCAN+rVV10": {"on_each_member's_sign": {"agree": 2, "disagree": 0}, "on_each_pair's_order": {"agree": 1, "disagree": 0}, "mean_difference": 2.0, "mean_absolute_difference_as_percent_of_the_mean_size": 2.7, "mean_absolute_difference_in_changes_between_members_as_percent_of_their_mean_size": 24.6}, "HSE06 against r²SCAN+rVV10": {"on_each_member's_sign": {"agree": 2, "disagree": 0}, "on_each_pair's_order": {"agree": 1, "disagree": 0}, "mean_difference": -5.7, "mean_absolute_difference_as_percent_of_the_mean_size": 7.7, "mean_absolute_difference_in_changes_between_members_as_percent_of_their_mean_size": 40.0}}}]}